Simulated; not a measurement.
{"formula": "Zr3Te4", "space_group": "C2/m", "property": "plasma frequency and Fermi velocity", "method": {"name": "r²SCAN+rVV10", "program": "The DFT code and BoltzTraP2 26.3.1", "known_error": "In our tests on 28 metals, its plasma frequencies missed the measured ones by 13% in the median and were mostly too high, most of all in the magnets Fe and FeSn, at 1.7 and 2.6 times the measured."}, "notes": ["BoltzTraP2 interpolated the bands from 2240 irreducible k-points. The sums over the Fermi surface are at 300 K, without spin–orbit coupling. The plasma frequency is Drude's, unscreened. All electrons are taken to have one mean free path λ, which isn't calculated. Correlations that make electrons heavier are left out."], "caution": "The crystal's structure or ground state is in some doubt; see the notes after the results.", "structure": {"cell": {"a": 15.134, "b": 3.926, "c": 7.294, "beta": 118.45}, "sites": [["Zr", "2a", 0, 0, 0], ["Zr", "4i", 0.2494, 0, 0.3022], ["Te", "4i", 0.1031, 0, 0.449], ["Te", "4i", 0.3643, 0, 0.0412]], "relaxed_in": "r²SCAN+rVV10", "starting_structure": "a guess, made by putting other elements into another crystal's structure, and relaxing or resizing it with learned potentials"}, "values": {"plasma_frequency_eV": 2.12, "rms_fermi_velocity_1e5_m_per_s": 3.03, "resistivity_times_mean_free_path_1e-16_ohm_m2": 35.8, "lowest_plasma_frequency_eV": 1.34, "highest_plasma_frequency_eV": 2.51, "resistivity_times_mean_free_path_along_best_axis_1e-16_ohm_m2": 25.9, "resistivity_times_mean_free_path_along_worst_axis_1e-16_ohm_m2": 80.5}, "ground_state": {"method": "r²SCAN+rVV10", "program": "dft", "energy_above_hull_meV_per_atom": 14, "magnetic_order": "none"}, "notes_on_the_results": {"notes": ["The plasma frequency is 2.51 eV along b, 2.33 at 23° from the normal to the ab plane and 1.34 at 4° from [10−1], with a root mean square of 2.12. On their own k-mesh, these sums have 0.51 states per eV and atom at the Fermi level.", "The resistivity times λ is 25.9 × 10⁻¹⁶ Ω m² along b, 30.5 at 26° from the normal to the ab plane and 80.5 at 7° from [10−1], with a harmonic mean of 35.8.", "The remaining notes are on the crystal's structure and ground state.", "Another structure of this formula, one built by analogy with a form of Hf₃Te₄, in space group P6_3/m, lies 13 meV per atom below the crystal."]}, "run_times": {"this_property": ["r²SCAN+rVV10 single point with band energies, 7 runs (7 atoms, 240 k-points): from 7 s (bands at 112 k-points) to 49 s (bands at 2,240 k-points) on 16 vCPUs (AMD EPYC), summing to 2.1 min.", "BoltzTraP2, band interpolation and Boltzmann transport, 4 runs (7 atoms, 5 bands): from 2 s (112 irreducible k-points) to 20 s (2,240 irreducible k-points) on 4 vCPUs (Intel Xeon), summing to 28 s.", "Together these used 36 vCPU-minutes."]}}